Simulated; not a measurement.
{"material": "Cmcm LaRh(010) on P-42₁m BaS₃(100)", "family": "metals on semiconductors and insulators", "design": {"substrate": "BaS3", "film": "LaRh", "fit": 1}, "method": "One abrupt interface between two stoichiometric slabs in vacuum, at 0 K, with the film strained to the substrate. Indices are on the axes of each space group's standard setting. Each crystal was relaxed beforehand in r²SCAN+rVV10 in VASP. The learned potential PET-MAD ranked its faces and endings, and with D3 chose the arrangement, and but for magnetic metals and some other magnets set the film's thinning and inner displacements and each slab's far face, which DFT holds as they are. r²SCAN+rVV10 in our DFT code (PAW, 480 eV, dipole correction) relaxed up to 6 Å on each side of the interface, and the same atoms of each slab alone, for up to three pairs of endings. The values are those of the pair with the highest work of separation less the cost of its two cuts, which is the potential's less what the bare slabs gain in DFT. Band edges are those of the unstrained bulk crystals in HSE06, plus any spin–orbit shift from r²SCAN in VASP, lined up by the atoms' potentials in each slab's middle, and followed to the interface along any field there.", "check_against_measurements": {"summary": "The barriers were compared with published measurements on 249 pairs, whatever face was measured and with a pair's two barriers related by its measured gap, and were 0.45 eV off for electrons and 0.53 for holes (root mean square), with the largest misses on wide gaps. Their differences between two substrates under one metal beat predicting none, though for electrons only narrowly without the gaps of over 5 eV, but those between two metals on one substrate didn't: they were 0.44 eV off against 0.38, though 70% of those measured at 0.2 eV or more had the right sign. The works were compared with those of 62 pairs, mostly from liquid drops on ceramics or glass and then raised by 28% (the median by which the solid metals' calculated surface energies exceed their liquids' measured surface tensions), and were 0.76 J/m² too high on average, most of all on nitrides, SiC and diamond, and their differences were worse than predicting none (1.04 against 0.54 J/m²). The dipole is unchecked. Where two metals' barriers were calculated to differ by 0.65 eV or more, the measured difference was typically a third of that, so a ranking of metals is the calculation's, and may not hold in real contacts. The 25 electron barriers that were calculated at 0.6 eV or less, with 1.5 eV or more for holes, were 0.5 eV too low on average. About a fifth of the library was added after this comparison: most of its magnets, ordered alloys and semimetals, every crystal of over 24 atoms, and those with Pr, Nd or a noble gas. Eleven electron barriers with those metals, seven of them Cr's, were then 0.77 eV off, or 0.43 without Cr on BN, which was 2.2 eV too low. Three more were stopped unfinished.", "properties": {"electron barrier": {"bar": "missed, with an error in a change of substrate of 0.63 eV, against a bar of 0.40 and 1.31 for predicting no change", "least_change_taken_as_resolved": "0.65 eV"}, "hole barrier": {"bar": "missed, with an error in a change of substrate of 0.80 eV, against a bar of 0.40 and 1.71 for predicting no change", "least_change_taken_as_resolved": "0.8 eV"}}, "failed": {"a barrier's change between two metals on one substrate": "an error of 0.44 eV, against a bar of 0.40 and 0.38 for predicting no change", "work of separation": "an error in a change of 1.04 J/m², against a bar of 0.45 and 0.54 for predicting no change"}}, "known_limit": "Against measurements of liquid metals on crystals with a gap, this method's works of separation did worse than predicting no change. They are those of ideal, clean faces, and can be many times the measured ones, above all on diamond, SiC and nitrides.", "warnings": ["Nothing tests how far the two crystals would react in time, or whether this interface could be grown. Other faces, endings or oxygen contents can give very different values."], "caution": "Some of these results are doubtful; see the notes after them.", "substrate": {"formula": "BaS3", "space_group": "P-42_1m", "lattice_lengths_A": [6.869, 6.869, 4.164], "face": "(100)", "cells_in_the_ending": 1, "outer_planes_before_relaxing": "S, BaS at 1.2 Å, S at 2.5 Å", "on_the_relaxed_bare_face": "each element's outermost atom lies at a depth of 0.0 Å for S and 1.5 Å for Ba", "hse06_gap_eV": 2.45, "r2scan_rvv10_gap_without_spin_orbit_coupling_eV": 1.77, "spin_orbit_coupling_included": true, "bare_ionisation_energy_eV": 5.9, "bare_electron_affinity_eV": 3.44}, "film": {"formula": "LaRh", "space_group": "Cmcm", "lattice_lengths_A": [3.966, 11.513, 4.098], "face": "(010)", "cells_in_the_ending": 1, "outer_planes_before_relaxing": "La, Rh at 0.6 Å, Rh at 2.6 Å", "on_the_relaxed_bare_face": "each element's outermost atom lies at a depth of 0.0 Å for La and 0.6 Å for Rh", "note": "The lattice lengths are the unstrained crystal's, and the bare levels the strained film's.", "bare_work_function_eV": 2.89}, "fit": "5 cells of LaRh(010) on 3 of BaS₃(100), with [001] along [001], in 85.8 Å² and 112 atoms; the film is strained by +3.9% and +1.6% in the plane and −4.5% along its normal", "values": {"electron_barrier_eV": 0.91, "hole_barrier_eV": 1.54, "work_of_separation_J_per_m2": 3.31, "shortest_distance_across_A": 2.28, "interface_dipole_eV": -1.47}, "standard_errors": {}, "definitions": {"electron_barrier_eV": "The substrate's conduction edge less the Fermi level.", "hole_barrier_eV": "The Fermi level less the substrate's valence edge.", "work_of_separation_J_per_m2": "The energy to part the interface into two relaxed slabs, with the film still strained.", "shortest_distance_across_A": "The shortest distance between an atom of the substrate and one of the film.", "interface_dipole_eV": "How far joining raises the film's levels against the substrate's, from where a common vacuum level puts them."}, "search": ["the learned potential PET-MAD, with D3's dispersion, relaxed 32 placings, and has a work of separation of 3.54 J/m² for this one", "BaS₃ ends, before relaxing and in one cell of its face, in S, BaS at 1.2 Å, S at 2.5 Å", "LaRh ends, before relaxing and in one cell of its face, in La, Rh at 0.6 Å, Rh at 2.6 Å"], "other_endings": [], "bonding": "shortest distance across 2.28 Å (Rh–S, the film's atom first); contacts within 1.17 times their covalent radii and 0.7 Å of both atoms' shortest: Rh–S 5.8 per nm² at 2.28–2.39 Å, La–S 15.2 per nm² at 2.85–3.04 Å", "structure": {"cell_A": [[4.164, 0.0, 0.0], [0.0, 20.607, 0.0], [0.0, 0.0, 44.8]], "symbols": "S Ba S S S Ba S S S Ba S S S Ba S S S Ba S S S Ba S S S Ba S S S Ba S S S Ba S S S Ba S S S Ba S S S Ba S S S Ba S S S Ba S S S Ba S S S Ba S S S Ba S S S Ba S S La Rh Rh La La Rh Rh La La Rh Rh La La Rh Rh La La Rh Rh La La Rh Rh La La Rh Rh La La Rh Rh La La Rh Rh La La Rh Rh La", "substrate_atoms": 72, "positions_from_the_learned_potential_A": [[2.14, 1.43, 7.22], [4.14, 3.36, 8.69], [3.26, 0.14, 8.36], [2.14, 5.71, 9.61], [1.99, 2.17, 10.76], [4.14, 20.56, 11.92], [0.86, 3.41, 11.99], [1.99, 4.67, 13.18], [2.18, 1.23, 14.15], [0.0, 3.43, 15.38], [3.3, 0.0, 15.38], [2.18, 5.64, 16.62], [1.99, 2.2, 17.59], [0.0, 0.0, 18.82], [0.86, 3.43, 18.82], [1.99, 4.67, 20.05], [2.18, 1.23, 21.02], [0.0, 3.44, 22.38], [3.31, 20.53, 22.17], [2.2, 5.71, 23.63], [2.24, 2.56, 25.04], [0.17, 0.27, 25.21], [0.28, 5.34, 27.64], [4.01, 9.17, 28.07], [2.14, 8.3, 7.22], [4.14, 10.23, 8.69], [3.26, 7.01, 8.36], [2.14, 12.58, 9.61], [1.99, 9.04, 10.76], [4.14, 6.82, 11.92], [0.86, 10.28, 11.99], [1.99, 11.53, 13.18], [2.18, 8.1, 14.15], [0.0, 10.3, 15.38], [3.3, 6.87, 15.38], [2.18, 12.51, 16.62], [1.99, 9.07, 17.59], [0.0, 6.87, 18.82], [0.86, 10.3, 18.82], [1.99, 11.53, 20.05], [2.18, 8.1, 21.02], [0.05, 10.23, 22.1], [3.3, 6.87, 22.27], [2.24, 12.38, 23.15], [2.09, 9.59, 24.7], [0.03, 7.43, 25.36], [2.0, 11.24, 25.99], [0.03, 13.8, 28.07], [2.14, 15.17, 7.22], [4.14, 17.1, 8.69], [3.26, 13.87, 8.36], [2.14, 19.45, 9.61], [1.99, 15.91, 10.76], [4.14, 13.69, 11.92], [0.86, 17.15, 11.99], [1.99, 18.4, 13.18], [2.18, 14.97, 14.15], [0.0, 17.17, 15.38], [3.3, 13.74, 15.38], [2.18, 19.38, 16.62], [1.99, 15.94, 17.59], [0.0, 13.74, 18.82], [0.86, 17.17, 18.82], [1.99, 18.4, 20.05], [2.18, 14.97, 21.02], [0.09, 16.99, 22.42], [3.38, 13.64, 22.0], [2.27, 19.26, 23.5], [2.09, 15.9, 25.15], [0.04, 13.55, 25.08], [4.15, 18.13, 27.65], [0.27, 1.27, 28.05], [4.16, 17.38, 37.58], [2.07, 19.43, 36.99], [4.16, 15.35, 35.08], [2.08, 17.41, 34.57], [0.01, 15.42, 31.94], [2.28, 17.49, 31.62], [0.26, 17.69, 29.97], [2.12, 19.78, 29.11], [4.16, 0.9, 37.58], [2.07, 2.95, 36.99], [4.16, 19.47, 35.08], [2.08, 0.92, 34.57], [0.0, 19.44, 32.28], [1.94, 0.84, 31.97], [3.97, 1.08, 30.32], [2.35, 3.28, 27.8], [4.16, 5.02, 37.58], [2.07, 7.07, 36.99], [4.16, 2.99, 35.08], [2.08, 5.04, 34.57], [4.12, 3.08, 32.01], [1.89, 5.15, 31.73], [3.86, 5.17, 29.97], [2.08, 7.18, 29.15], [4.16, 9.14, 37.58], [2.07, 11.19, 36.99], [4.16, 7.11, 35.08], [2.08, 9.16, 34.57], [4.16, 7.07, 32.29], [2.26, 9.14, 31.94], [0.23, 9.22, 30.36], [2.0, 11.31, 28.78], [4.16, 13.26, 37.58], [2.07, 15.31, 36.99], [4.16, 11.23, 35.08], [2.08, 13.29, 34.57], [0.01, 11.25, 32.3], [1.95, 13.21, 31.86], [4.0, 13.27, 30.28], [2.1, 15.99, 27.9]], "relaxed_positions_A": [[2.14, 1.43, 7.22], [4.14, 3.36, 8.69], [3.26, 0.14, 8.36], [2.14, 5.71, 9.61], [1.99, 2.17, 10.76], [4.14, 20.56, 11.92], [0.86, 3.41, 11.99], [1.99, 4.67, 13.18], [2.18, 1.23, 14.15], [0.0, 3.43, 15.38], [3.3, 0.0, 15.38], [2.18, 5.64, 16.62], [1.99, 2.2, 17.59], [0.0, 0.0, 18.82], [0.86, 3.43, 18.82], [1.99, 4.67, 20.05], [2.18, 1.23, 21.02], [0.02, 3.37, 22.49], [3.31, 20.54, 22.18], [2.24, 5.7, 23.62], [2.18, 2.53, 25.0], [0.11, 0.26, 25.29], [0.23, 5.37, 27.67], [3.99, 9.23, 28.06], [2.14, 8.3, 7.22], [4.14, 10.23, 8.69], [3.26, 7.01, 8.36], [2.14, 12.58, 9.61], [1.99, 9.04, 10.76], [4.14, 6.82, 11.92], [0.86, 10.28, 11.99], [1.99, 11.53, 13.18], [2.18, 8.1, 14.15], [0.0, 10.3, 15.38], [3.3, 6.87, 15.38], [2.18, 12.51, 16.62], [1.99, 9.07, 17.59], [0.0, 6.87, 18.82], [0.86, 10.3, 18.82], [1.99, 11.53, 20.05], [2.18, 8.1, 21.02], [0.05, 10.24, 22.13], [3.31, 6.89, 22.27], [2.25, 12.4, 23.16], [2.14, 9.55, 24.66], [0.06, 7.41, 25.4], [1.95, 11.21, 25.94], [0.05, 13.79, 28.07], [2.14, 15.17, 7.22], [4.14, 17.1, 8.69], [3.26, 13.87, 8.36], [2.14, 19.45, 9.61], [1.99, 15.91, 10.76], [4.14, 13.69, 11.92], [0.86, 17.15, 11.99], [1.99, 18.4, 13.18], [2.18, 14.97, 14.15], [0.0, 17.17, 15.38], [3.3, 13.74, 15.38], [2.18, 19.38, 16.62], [1.99, 15.94, 17.59], [0.0, 13.74, 18.82], [0.86, 17.17, 18.82], [1.99, 18.4, 20.05], [2.18, 14.97, 21.02], [0.06, 16.95, 22.56], [3.38, 13.65, 21.99], [2.25, 19.28, 23.49], [2.09, 15.92, 25.04], [0.03, 13.59, 25.11], [4.1, 18.12, 27.62], [0.21, 1.29, 28.09], [4.17, 17.32, 37.74], [2.07, 19.37, 37.15], [4.16, 15.29, 35.24], [2.08, 17.35, 34.73], [-0.01, 15.37, 32.06], [2.35, 17.38, 31.59], [0.39, 17.65, 29.92], [2.11, 19.76, 29.11], [4.17, 0.84, 37.74], [2.07, 2.89, 37.15], [4.16, 19.41, 35.24], [2.08, 0.86, 34.73], [0.02, 19.37, 32.35], [1.96, 0.78, 31.97], [3.98, 1.06, 30.35], [2.29, 3.3, 27.93], [4.17, 4.96, 37.74], [2.07, 7.01, 37.15], [4.16, 2.93, 35.24], [2.08, 4.98, 34.73], [4.19, 3.03, 32.12], [1.86, 5.06, 31.66], [3.81, 5.14, 29.95], [2.09, 7.22, 29.15], [4.17, 9.08, 37.74], [2.07, 11.13, 37.15], [4.16, 7.05, 35.24], [2.08, 9.1, 34.73], [4.17, 7.02, 32.37], [2.24, 9.08, 31.96], [0.22, 9.18, 30.35], [1.98, 11.32, 28.78], [4.17, 13.2, 37.74], [2.07, 15.25, 37.15], [4.16, 11.17, 35.24], [2.08, 13.23, 34.73], [-0.0, 11.21, 32.36], [1.94, 13.16, 31.88], [3.98, 13.32, 30.29], [2.1, 16.01, 27.95]], "largest_force_eV_per_A": 0.049}, "notes_on_the_results": {"warnings": ["The joined cell has rearranged, moving an atom of S in BaS₃ by 5.1 Å and an atom of La in LaRh by 1.6 Å, and another search could end elsewhere.", "The crystals have begun to react or mix, and the values include that. These atoms have lost at least half of their shortest bonds to their own crystal, and are bonded to the other: 3 S of BaS₃ (from S to La), 5 S of BaS₃ (from S to Rh) and 2 La of LaRh (from Rh to S)."]}, "run_times": ["structure search with the learned potential PET-MAD and D3 (112 atoms): 401 s on 16 vCPUs (AMD EPYC).", "r²SCAN+rVV10 potentials and edges of a bulk crystal in our DFT code (8 atoms): 10 s on 16 vCPUs (Intel Xeon).", "HSE06 band edges of a bulk crystal in our DFT code (8 atoms): 15 s on 16 vCPUs (Intel Xeon).", "r²SCAN+rVV10 relaxation of a slab in our DFT code, 2 runs (72 to 112 atoms): 89 to 897 s each on 16 vCPUs (AMD EPYC).", "r²SCAN+rVV10 single point of a slab in our DFT code, 2 runs (72 to 112 atoms): 95 to 387 s each on 16 vCPUs (AMD EPYC).", "r²SCAN+rVV10 relaxation of a slab in our DFT code (40 atoms): 240 s on 16 vCPUs (AMD EPYC).", "r²SCAN+rVV10 single point of a slab in our DFT code (40 atoms): 168 s on 16 vCPUs (AMD EPYC)."]}